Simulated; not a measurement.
{"material": "amorphous Si₈₅Ta₁₅ oxynitride with 29% N", "family": "silicate, aluminate and oxynitride glasses", "design": {"Al": 0, "Mg": 0, "Sr": 0, "La": 0, "Y": 0, "Sc": 0, "Ta": 15, "Ti": 0, "nitrogen": 29}, "nominal_atomic_percent": {"Si": 30.23, "Ta": 5.33, "O": 45.75, "N": 18.69}, "method": "One small cell of this glass, which a learned potential quenched from the melt. r²SCAN in the DFT code relaxed the atoms without spin, in a cell whose volume the potential had set, and HSE06 was run on the result. A gap lies between a cell's highest filled and lowest empty levels at Γ, so tail and defect states count. The formation energy is from the elements' crystals and O₂ and N₂ molecules, with no correction. The quench is many orders of magnitude faster than any real melt's, and the glass has no hydrogen or pores, so a deposited film may be denser or lighter. This composition may crystallise, unmix or lose nitrogen when it is really melted.", "check_against_measurements": "None of these values has been checked against measurements.", "atoms_in_the_cell": {"N": 14, "O": 35, "Si": 23, "Ta": 4}, "shows_crystalline_order": false, "formation_energy_ev_per_atom": -2.266, "r2scan_gap_ev": 1.527, "hse06_gap_ev": 2.456, "relaxation": {"converged": true, "steps": 7, "energy_change_ev": -0.204, "largest_force_left_ev_per_angstrom": 0.036}, "structure_from_the_learned_potential": {"cubic_cell_side_angstrom": 10.163, "positions_angstrom": {"N": [[0.493, 7.863, 4.646], [7.562, 3.048, 9.954], [4.505, 3.484, 9.884], [8.717, 7.122, 6.533], [4.056, 5.293, 7.552], [6.365, 5.625, 5.812], [7.287, 7.998, 3.773], [6.223, 7.158, 8.114], [7.321, 0.097, 5.64], [4.133, 7.276, 0.113], [9.63, 5.235, 5.187], [7.181, 2.441, 2.347], [3.422, 6.678, 4.937], [8.706, 2.592, 4.845]], "O": [[1.257, 7.105, 0.055], [4.458, 2.014, 2.153], [1.406, 6.275, 6.811], [5.928, 0.076, 3.22], [3.054, 9.491, 8.916], [6.478, 4.353, 8.262], [9.67, 1.818, 1.286], [0.038, 0.33, 5.363], [7.244, 1.717, 7.673], [7.588, 0.353, 0.802], [5.05, 6.639, 2.653], [0.357, 9.206, 9.137], [1.795, 2.59, 2.075], [6.544, 8.06, 1.023], [1.285, 1.181, 8.084], [3.614, 4.546, 3.11], [2.564, 6.943, 2.369], [8.546, 0.193, 3.353], [5.088, 8.893, 5.269], [8.888, 7.123, 9.209], [0.944, 3.049, 6.191], [6.205, 5.422, 0.621], [1.954, 3.75, 8.644], [9.402, 8.331, 1.282], [3.523, 7.834, 7.017], [1.054, 0.133, 3.001], [7.961, 9.275, 8.092], [2.619, 5.028, 0.685], [5.963, 2.628, 4.377], [3.475, 2.587, 7.292], [5.537, 9.899, 7.969], [8.943, 3.685, 7.406], [7.574, 4.825, 3.532], [1.721, 0.611, 0.524], [2.551, 9.489, 4.992]], "Si": [[6.117, 4.031, 9.979], [6.997, 0.159, 7.329], [3.642, 6.172, 3.332], [6.456, 9.299, 4.518], [8.731, 0.824, 4.87], [3.0, 6.236, 6.566], [7.441, 3.255, 3.835], [3.605, 3.824, 8.422], [0.94, 1.215, 1.799], [9.625, 3.687, 5.868], [5.782, 1.71, 3.012], [3.599, 8.355, 5.368], [0.955, 9.436, 4.458], [7.953, 7.635, 7.95], [7.721, 3.118, 8.245], [8.058, 1.905, 1.018], [1.623, 0.038, 9.184], [5.784, 5.667, 7.343], [1.816, 2.57, 7.468], [5.502, 6.834, 1.1], [2.618, 6.653, 0.758], [0.115, 6.739, 5.813], [10.055, 7.917, 9.993]], "Ta": [[4.592, 8.378, 8.613], [7.866, 9.045, 2.064], [7.775, 6.278, 4.855], [3.336, 3.486, 1.574]]}}, "structure_relaxed_by_dft": {"cubic_cell_side_angstrom": 10.163, "positions_angstrom": {"N": [[0.466, 7.844, 4.62], [7.545, 2.999, 9.949], [4.477, 3.48, 9.888], [8.691, 7.138, 6.492], [4.059, 5.308, 7.561], [6.323, 5.677, 5.803], [7.274, 8.035, 3.769], [6.242, 7.164, 8.135], [7.326, 0.09, 5.626], [4.164, 7.269, 0.122], [9.622, 5.219, 5.186], [7.2, 2.434, 2.365], [3.429, 6.696, 4.927], [8.707, 2.572, 4.858]], "O": [[1.296, 7.155, 0.03], [4.465, 2.111, 2.191], [1.419, 6.23, 6.774], [5.879, 0.116, 3.251], [3.047, 9.459, 8.957], [6.465, 4.329, 8.264], [9.659, 1.735, 1.241], [0.029, 0.315, 5.35], [7.224, 1.706, 7.661], [7.526, 0.321, 0.832], [5.06, 6.587, 2.651], [0.348, 9.273, 9.192], [1.721, 2.609, 2.13], [6.623, 7.969, 1.022], [1.353, 1.174, 8.059], [3.545, 4.55, 3.131], [2.57, 6.979, 2.374], [8.561, 0.199, 3.335], [5.078, 8.887, 5.281], [8.92, 7.162, 9.191], [0.961, 3.057, 6.198], [6.204, 5.367, 0.637], [1.955, 3.738, 8.657], [9.448, 8.322, 1.319], [3.499, 7.844, 7.008], [1.038, 0.091, 2.97], [7.979, 9.289, 8.076], [2.63, 5.064, 0.717], [5.98, 2.66, 4.397], [3.493, 2.629, 7.267], [5.539, 9.859, 7.947], [8.946, 3.664, 7.409], [7.599, 4.825, 3.548], [1.789, 0.691, 0.517], [2.537, 9.499, 4.972]], "Si": [[6.101, 3.99, 9.976], [7.005, 0.152, 7.309], [3.633, 6.179, 3.324], [6.428, 9.318, 4.509], [8.736, 0.82, 4.847], [3.001, 6.229, 6.548], [7.461, 3.262, 3.85], [3.601, 3.829, 8.436], [0.932, 1.199, 1.798], [9.636, 3.684, 5.853], [5.781, 1.75, 3.042], [3.585, 8.368, 5.353], [0.932, 9.409, 4.444], [7.979, 7.651, 7.923], [7.725, 3.096, 8.242], [8.045, 1.861, 1.034], [1.641, 0.07, 9.201], [5.793, 5.679, 7.354], [1.844, 2.584, 7.457], [5.532, 6.792, 1.106], [2.634, 6.686, 0.769], [0.102, 6.712, 5.777], [10.066, 7.949, 10.005]], "Ta": [[4.583, 8.368, 8.598], [7.881, 9.016, 2.076], [7.751, 6.294, 4.835], [3.265, 3.49, 1.595]]}}, "run_times": ["a learned potential's quench at 7 K/ps in LAMMPS, 4 melts to a run, 4 runs (397 to 402 atoms): 3,933 to 5,112 s each on 4 vCPUs (AMD EPYC).", "a learned potential's quench of 6 small cells in LAMMPS (76 atoms): 317 s on 4 vCPUs (AMD EPYC).", "r²SCAN relaxation, 6 runs (76 to 84 atoms): 29 to 123 s each on 16 vCPUs (AMD EPYC, Intel Xeon).", "r²SCAN single point, 6 runs (76 to 84 atoms): 6 to 18 s each on 16 vCPUs (AMD EPYC, Intel Xeon).", "HSE06 single point, 6 runs (76 to 84 atoms): 12 to 41 s each on 16 vCPUs (AMD EPYC, Intel Xeon)."]}